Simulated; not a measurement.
{"material": "amorphous Si₁₁Ge₁₀Te₇₉", "family": "chalcogenide glasses", "design": {"Ge": 10, "As": 0, "Sb": 0, "Si": 11, "Ga": 0, "chalcogens": {"Te": 100}}, "nominal_atomic_percent": {"Si": 11, "Ge": 10, "Te": 79.0}, "method": "One small cell of this glass, which a learned potential quenched from the melt. r²SCAN-D3 in the DFT code relaxed the atoms without spin, in a cell whose volume the potential had set, and HSE06 was run on the result. A gap lies between a cell's highest filled and lowest empty levels at Γ. The gap without tail states leaves about four orbitals per hundred atoms out of each band. The formation energy is from the elements' crystals, with no correction. The quench is many orders of magnitude faster than any real melt's, and the glass has no hydrogen or pores, so a deposited film may be denser or lighter. This composition may crystallise or unmix when it is really melted. In tests r²SCAN-D3 lowered the potential's resting cells by 20 to 75 meV/atom, so the potential's structures are approximate.", "check_against_measurements": "None of these values has been checked against measurements.", "atoms_in_the_cell": {"Ge": 8, "Si": 9, "Te": 64}, "shows_crystalline_order": false, "formation_energy_ev_per_atom": 0.073, "r2scan_gap_ev": 0.408, "r2scan_gap_without_tail_states_ev": 0.948, "hse06_gap_ev": 0.658, "hse06_gap_without_tail_states_ev": 1.28, "relaxation": {"converged": true, "steps": 34, "energy_change_ev": -4.242, "largest_force_left_ev_per_angstrom": 0.043}, "structure_from_the_learned_potential": {"cubic_cell_side_angstrom": 14.323, "positions_angstrom": {"Ge": [[6.885, 4.051, 12.02], [8.109, 9.788, 10.441], [0.425, 10.472, 4.313], [3.905, 12.097, 3.288], [1.132, 12.315, 0.894], [1.295, 11.6, 7.666], [13.123, 2.52, 6.992], [5.56, 4.765, 7.693]], "Si": [[2.675, 12.124, 11.631], [10.441, 0.303, 4.958], [8.789, 1.202, 11.903], [13.86, 1.233, 3.222], [6.644, 12.89, 4.939], [14.057, 4.619, 1.156], [13.126, 5.847, 8.627], [12.626, 3.607, 12.24], [8.973, 11.173, 13.274]], "Te": [[8.802, 3.25, 10.416], [3.284, 1.415, 12.635], [10.124, 11.571, 10.97], [7.26, 2.29, 5.59], [4.875, 2.574, 8.947], [0.615, 3.93, 13.203], [0.373, 2.635, 9.161], [3.448, 9.726, 11.448], [5.646, 14.066, 2.93], [4.378, 2.453, 0.613], [9.201, 8.618, 4.284], [1.851, 12.564, 5.145], [10.235, 9.292, 0.069], [12.764, 6.819, 1.195], [10.769, 0.355, 13.243], [5.604, 10.596, 4.593], [6.655, 10.376, 12.562], [0.7, 2.188, 5.224], [13.673, 10.73, 1.954], [8.123, 5.082, 1.933], [2.235, 7.434, 1.928], [9.388, 2.13, 3.614], [10.713, 4.167, 13.766], [1.781, 4.77, 2.63], [7.403, 10.453, 7.958], [10.156, 6.148, 3.518], [1.929, 8.357, 4.607], [0.424, 12.456, 12.711], [4.773, 2.978, 4.234], [12.601, 1.41, 11.04], [0.021, 8.025, 13.535], [4.624, 13.308, 12.743], [3.308, 10.835, 1.075], [5.736, 8.326, 7.071], [13.038, 11.932, 7.873], [2.34, 13.406, 9.403], [12.01, 5.618, 10.879], [7.964, 4.819, 6.701], [8.931, 7.323, 10.265], [12.513, 10.326, 5.704], [11.982, 4.829, 6.643], [8.105, 13.666, 10.385], [1.236, 5.304, 8.61], [12.246, 9.379, 12.27], [4.327, 4.221, 11.169], [11.044, 0.922, 7.317], [7.14, 2.059, 13.734], [9.129, 12.426, 4.994], [1.886, 9.023, 7.741], [12.358, 2.918, 2.008], [9.924, 7.836, 7.646], [7.959, 9.459, 1.969], [12.521, 8.317, 8.637], [5.78, 14.063, 7.018], [5.115, 6.756, 9.331], [12.36, 13.592, 3.657], [4.895, 11.941, 8.616], [8.927, 13.141, 0.503], [7.468, 6.436, 12.972], [5.819, 6.529, 2.49], [1.486, 0.493, 1.771], [4.927, 6.671, 14.197], [3.978, 5.199, 5.647], [0.947, 8.977, 10.422]]}}, "structure_relaxed_by_dft": {"cubic_cell_side_angstrom": 14.323, "positions_angstrom": {"Ge": [[7.108, 3.68, 12.035], [8.374, 9.575, 10.738], [0.186, 10.713, 4.608], [3.889, 12.637, 3.576], [1.141, 12.009, 1.022], [1.223, 11.491, 7.898], [13.138, 2.621, 6.663], [5.565, 5.129, 7.738]], "Si": [[2.373, 12.132, 11.882], [10.492, 0.409, 4.987], [8.846, 0.746, 11.888], [13.89, 1.213, 2.959], [6.627, 13.164, 5.291], [14.185, 4.503, 0.679], [13.242, 5.767, 8.178], [12.37, 3.685, 11.802], [8.981, 11.078, 13.602]], "Te": [[8.549, 2.589, 10.168], [2.257, 1.626, 12.691], [10.524, 11.116, 11.457], [7.44, 2.592, 5.634], [4.577, 3.031, 8.853], [0.385, 4.561, 12.502], [0.428, 2.539, 8.757], [3.36, 9.81, 11.818], [5.941, 0.313, 3.385], [3.679, 3.351, 14.301], [8.343, 7.98, 4.105], [1.58, 12.688, 5.583], [9.782, 9.013, 0.477], [13.265, 6.716, 1.466], [10.932, 0.233, 13.256], [5.53, 10.953, 4.908], [6.759, 10.585, 12.527], [0.726, 2.013, 5.035], [13.56, 10.647, 2.201], [7.309, 4.396, 2.026], [2.28, 8.365, 2.064], [9.598, 2.402, 3.77], [10.667, 4.262, 13.507], [1.918, 3.828, 2.045], [7.628, 10.725, 8.419], [9.535, 6.033, 2.687], [1.763, 8.568, 4.769], [0.082, 12.076, 12.915], [4.699, 3.074, 4.771], [12.649, 1.231, 11.243], [13.942, 8.57, 13.81], [3.98, 13.661, 13.057], [3.549, 10.776, 1.359], [6.784, 8.351, 7.232], [13.002, 11.848, 8.276], [2.209, 13.266, 9.57], [11.486, 4.632, 9.605], [8.071, 4.991, 6.859], [9.375, 7.128, 10.22], [12.211, 10.82, 5.849], [12.375, 5.002, 5.94], [8.922, 13.251, 10.14], [1.322, 5.121, 8.534], [11.704, 8.224, 12.191], [4.676, 4.588, 11.243], [11.213, 0.984, 7.326], [7.082, 1.494, 13.554], [9.108, 12.619, 5.208], [2.304, 9.114, 8.063], [12.512, 2.747, 1.469], [10.3, 8.196, 7.782], [7.795, 10.012, 2.239], [13.068, 8.235, 8.268], [5.899, 14.187, 7.529], [5.468, 7.023, 9.508], [12.137, 13.76, 3.336], [5.081, 11.967, 8.92], [8.729, 13.102, 0.65], [8.163, 5.912, 13.04], [5.351, 6.203, 1.762], [1.607, 0.131, 1.893], [5.487, 6.928, 13.328], [4.386, 5.72, 5.468], [1.102, 8.761, 10.585]]}}, "run_times": ["a learned potential's quench at 0.5 K/ps in LAMMPS, 4 melts to a run, 4 runs (400 atoms): 3,749 to 4,236 s each on 4 vCPUs (Intel Xeon).", "a learned potential's quench of 6 small cells in LAMMPS (81 atoms): 145 s on 4 vCPUs (Intel Xeon).", "r²SCAN-D3 relaxation, 6 runs (81 atoms): 271 to 903 s each on 16 vCPUs (AMD EPYC, Intel Xeon).", "r²SCAN-D3 single point, 6 runs (81 atoms): 9 to 35 s each on 16 vCPUs (AMD EPYC, Intel Xeon).", "HSE06 single point, 6 runs (81 atoms): 27 to 106 s each on 16 vCPUs (AMD EPYC, Intel Xeon)."]}